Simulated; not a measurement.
{"subject": "Diffusion of O as an interstitial, or on a site beside an interstitial N atom, along the (10-13) twin boundary of TaN (WC type)", "series": ["Interstitials diffusing along the (10-13) twin boundary of TaN (WC type), in which the moving element changes", "Diffusion of O as an interstitial, or on a site beside an interstitial N atom, along grain boundaries of TaN (WC type), in which the boundary changes"], "method": "Plane-wave PAW r²SCAN, at a cutoff of 540 eV, with no spin–orbit coupling, zero-point energy, tunnelling or entropy. The periodic cell has 168 sites and one defect, 8.8 Å from its images. Its size is fixed, as are the atoms at its second boundary, 12.9 Å away. The perfect crystal's cell has 128 sites, and meshes that are about as dense. A learned potential proposed the defect's forms and the hops between them, some of several atoms at once, within about 4.5 Å of the boundary. An optimiser of ours then relaxed on r²SCAN's forces the forms that might be lowest, and the forms and saddles of the lowest routes, aiming at 0.03 eV/Å, on 6 k-points and with a Gaussian smearing of 0.25 eV. Those runs had no spin. It passed by those of the host's hops that the potential, corrected by the case's DFT results, put about 0.3 eV or more under their route's top. Hops in which atoms pass from site to site in a ring round the cell were left out. Each relaxed hop was traced from end to end, in steps that move no atom by more than about 1 Å, so a short one may have no points but its ends and its top. No frequencies were calculated. Each energy is a single point on 30 k-points, with a search for lower electronic states, extrapolated from a smearing of 0.15 eV. There the program solves a few k-points and interpolates to the rest, and the search's trials take a coarser mesh. The other methods are such single points on r²SCAN's deciding structures, on 30 k-points, scaled to their own volume of TaN: PBEsol (510 eV, lengths × 0.9954) and RPBE (510 eV, lengths × 1.0098). Lengths, charges and moments are r²SCAN's. A route is a chain of hops that carries O on without end, at least partly along the named direction, and its migration barrier is its highest point over that defect's lowest form. A guest and its vacancy or extra atom travel together, within about half the cell's width, so routes on which they part are left out. Of the host's atoms only N was sent from site to site, so forms and routes with antisites weren't sought, though any that turned up count. They could raise or lower the barrier. Each migration barrier counts from the lowest state in its own cell, so where the boundary binds the mover it can have a higher one than the crystal and still carry more.", "known_errors": "In random cases without a gap, a second search, twice as hard and on another potential, changed the easiest direction's value by 0.03 eV on average (2% of the mean value), and by over 0.1 eV in 4 of 32, and the other direction's by 0.02 eV on average (1% of the mean value), and by over 0.1 eV in 3 of 32. In tests, mostly of metals' grain boundaries, a new search in a cell of about twice the area changed the easiest direction's value by 0.15 eV on average (8% of the mean value), and by over 0.1 eV in 7 of 12, and the other direction's by 0.13 eV on average (6% of the mean value), and by over 0.1 eV in 3 of 11. One ordered boundary or interface at 0 K isn't a real one, which is more disordered and has many routes.", "lab_check": "Too few measurements could be compared to pass or fail our migration barriers in conducting compounds. The mean error of r²SCAN was 1.56 eV for 3 loosely measured activation energies of guests in films of TiN (205% of their size, with all of ours too high). Such measurements disagree widely, and a film may have open gaps between its grains.", "clean_boundary": {"method": "r²SCAN", "crystal": "WC type", "disorientation_deg": 71.8, "energy_J_m2": 2.235, "excess_volume_A": 0.31, "roomiest_hole_radius_A": 2.03, "roomiest_hole_radius_in_the_bulk_A": 1.84, "repeat_in_coincidence_cells": 1, "found_by": "A search of 2,001 trials on interatomic potentials, ranked by the learned PET-MAD, varied the grains' slide, the boundary's number of atoms and its repeat, at the crystal's composition. r²SCAN relaxed the lowest candidates, and this is the lowest of those that ended soundly, or the simplest that ties with it."}, "in_the_perfect_crystal": [{"defect": "O as an interstitial, or on a site beside an interstitial N atom", "searched": {"PET-MAD": {"starts": 83, "forms": 16, "paths": 301}, "r²SCAN": {"forms": 1, "paths": 1}}, "forms": [{"form": "A", "O": {"neighbours_A": {"Ta": [1.86, 1.86, 1.86], "N": [2.35, 2.35, 2.35, 2.35, 2.35, 2.35]}, "next_atom_beyond_those_A": 3.35, "Voronoi_volume_A3": 8.2, "from_the_nearest_N_site_A": 2.23, "Bader_charge_e": -1.19}, "over_the_lowest_form_eV": {"r²SCAN": 0.0}}], "main_hops": [{"hop": 1, "between_forms": ["A", "A"], "atoms_that_move_A": [["O", 2.88]], "O_at_the_top": {"neighbours_A": {"N": [2.04, 2.04, 2.04], "Ta": [2.22, 2.22, 2.22, 2.22, 2.22, 2.22]}, "next_atom_beyond_those_A": 3.32, "Voronoi_volume_A3": 8.0, "Bader_charge_e": -1.31}, "top_over_its_two_ends_eV": {"r²SCAN": [4.25, 4.25]}, "top_over_the_lowest_form_eV": {"r²SCAN": 4.25}}], "lowest_route_in_any_direction": {"hops_in_a_repeat": 1, "repeat_A": 2.88, "highest_hop": 1, "migration_barrier_eV": {"r²SCAN": 4.25, "PBEsol": 3.6, "RPBE": 3.76}}}], "at_the_boundary": [{"defect": "O as an interstitial, or on a site beside an interstitial N atom", "searched": {"PET-MAD": {"starts": 222, "forms": 106, "paths": 964}, "r²SCAN": {"forms": 17, "paths": 12, "further_tops_looked_at": 23}}, "forms": [{"form": "A", "O": {"height_A": 1.99, "neighbours_A": {"Ta": [1.99, 2.09, 2.09, 2.22], "N": [2.21]}, "next_atom_beyond_those_A": 2.59, "Voronoi_volume_A3": 10.8, "from_the_nearest_N_site_A": 0.34, "Bader_charge_e": -1.27}, "N_atom_farthest_off_a_site": {"height_A": 0.2, "neighbours_A": {"Ta": [1.97, 1.98, 2.0, 2.0], "O": [2.21], "N": [2.46]}, "next_atom_beyond_those_A": 3.01, "Voronoi_volume_A3": 10.4, "from_the_nearest_N_site_A": 1.94}, "O_to_that_A": 2.21, "host_atoms_well_off_their_sites": 1, "over_the_lowest_form_eV": {"r²SCAN": 0.0}}, {"form": "B", "O": {"height_A": 0.25, "neighbours_A": {"Ta": [1.98, 1.99, 1.99, 2.01], "N": [2.23, 2.4]}, "next_atom_beyond_those_A": 2.96, "Voronoi_volume_A3": 10.5, "from_the_nearest_N_site_A": 1.99, "Bader_charge_e": -1.31}, "over_the_lowest_form_eV": {"r²SCAN": 0.76}}, {"form": "C", "O": {"height_A": 0.34, "neighbours_A": {"Ta": [1.91, 1.93, 1.93]}, "next_atom_beyond_those_A": 2.44, "Voronoi_volume_A3": 10.3, "from_the_nearest_N_site_A": 2.32, "Bader_charge_e": -1.25, "moment_muB": 0.03}, "over_the_lowest_form_eV": {"r²SCAN": 1.01}}, {"form": "D", "O": {"height_A": 2.33, "neighbours_A": {"Ta": [1.93, 1.96, 2.0]}, "next_atom_beyond_those_A": 2.35, "Voronoi_volume_A3": 10.3, "from_the_nearest_N_site_A": 2.04, "Bader_charge_e": -1.23}, "host_atoms_well_off_their_sites": 1, "over_the_lowest_form_eV": {"r²SCAN": 2.44}}, {"form": "E", "O": {"height_A": 1.31, "neighbours_A": {"Ta": [1.96, 1.96, 2.07, 2.13], "N": [2.35, 2.35]}, "next_atom_beyond_those_A": 2.58, "Voronoi_volume_A3": 9.9, "from_the_nearest_N_site_A": 1.97, "Bader_charge_e": -1.28}, "host_atoms_well_off_their_sites": 1, "over_the_lowest_form_eV": {"r²SCAN": 3.32}}], "main_hops": [{"hop": 1, "between_forms": ["B", "C"], "atoms_that_move_A": [["O", 1.69]], "O_at_the_top": {"height_A": 0.21, "neighbours_A": {"Ta": [1.91, 1.97]}, "next_atom_beyond_those_A": 2.27, "Voronoi_volume_A3": 10.9, "Bader_charge_e": -1.27}, "top_over_its_two_ends_eV": {"r²SCAN": [1.15, 0.9]}, "top_over_the_lowest_form_eV": {"r²SCAN": 1.91}}, {"hop": 2, "between_forms": ["E", "D"], "atoms_that_move_A": [["O", 2.51]], "O_at_the_top": {"height_A": 2.2, "neighbours_A": {"Ta": [1.88, 2.2], "N": [2.13, 2.4]}, "next_atom_beyond_those_A": 2.52, "Voronoi_volume_A3": 11.5, "Bader_charge_e": -1.2}, "top_over_its_two_ends_eV": {"r²SCAN": [1.51, 2.39]}, "top_over_the_lowest_form_eV": {"r²SCAN": 4.82}}], "lowest_route_along_[1-210]": {"hops_in_a_repeat": 2, "repeat_A": {"[1-210]": 2.94, "[30-3-2]": 0.0}, "highest_hop": 1, "migration_barrier_eV": {"r²SCAN": 1.91, "PBEsol": 1.91, "RPBE": 1.86}}, "lowest_route_along_[30-3-2]": {"hops_in_a_repeat": 11, "repeat_A": {"[1-210]": 1.47, "[30-3-2]": 8.16}, "highest_hop": 2, "migration_barrier_eV": {"r²SCAN": 4.82, "PBEsol": 4.57, "RPBE": 4.34}}}], "result": {"in the perfect crystal": {"migration_barrier_eV": {"r²SCAN": 4.25, "PBEsol": 3.6, "RPBE": 3.76}}, "along [1-210]": {"migration_barrier_eV": {"r²SCAN": 1.91, "PBEsol": 1.91, "RPBE": 1.86}}, "along [30-3-2]": {"migration_barrier_eV": {"r²SCAN": 4.82, "PBEsol": 4.57, "RPBE": 4.34}}, "segregation_energy_eV_negative_if_bound": {"r²SCAN": -3.28, "PBEsol": -3.26, "RPBE": -3.09}, "easiest_top_over_the_lowest_state_in_the_perfect_crystal_eV": {"r²SCAN": -1.36, "PBEsol": -1.35, "RPBE": -1.23}, "easiest_direction_less_the_perfect_crystal_eV": {"r²SCAN": -2.34, "PBEsol": -1.69, "RPBE": -1.9}, "agreement": "The methods agree on the sign. In r²SCAN, PBEsol and RPBE the migration barrier is lower along the boundary. They span 0.65 eV, or 28% of the largest.", "with_the_segregation_energy_counted": {"about": "That difference plus the segregation energy is the change in the activation energy of the flux that this defect carries, while it's dilute and in equilibrium with the perfect crystal. A strongly bound one soon fills its sites, and then gains less. Another defect may carry more.", "easiest_direction_less_the_perfect_crystal_eV": {"r²SCAN": -5.62, "PBEsol": -4.95, "RPBE": -4.99}, "agreement": "The methods agree on the sign. In r²SCAN, PBEsol and RPBE that flux has a lower activation energy along the boundary. They span 0.67 eV, or 12% of the largest."}, "log10_rates": {"about": "The common logarithm of (kT/h) exp(−E/kT), per second, with that migration barrier as E. The prefactor is assumed, and entropies and correlation are left out, so it may be off by a few powers of ten. It's for a defect that is already there.", "at_100_C": {"easiest direction": {"r²SCAN": -12.9, "PBEsol": -12.9, "RPBE": -12.2, "spread": 0.7}, "perfect crystal": {"r²SCAN": -44.5, "PBEsol": -35.7, "RPBE": -37.9, "spread": 8.8}}, "at_400_C": {"easiest direction": {"r²SCAN": -1.2, "PBEsol": -1.2, "RPBE": -0.8, "spread": 0.4}, "perfect crystal": {"r²SCAN": -18.7, "PBEsol": -13.8, "RPBE": -15.0, "spread": 4.9}}}}, "structures": {"of": "O as an interstitial, or on a site beside an interstitial N atom, at the boundary, relaxed in r²SCAN", "cell_A": [[8.8095, 0.0, 0.0], [4.4048, 8.1564, 0.0], [0.0, 0.0, 25.8079]], "boundary_at_z_A": 12.9, "symbols": "Ta Ta Ta Ta Ta Ta Ta Ta Ta Ta Ta Ta N N N N N N N N N N N N Ta Ta Ta Ta Ta Ta Ta Ta Ta Ta Ta Ta Ta Ta Ta Ta Ta Ta Ta Ta Ta Ta Ta Ta Ta Ta Ta Ta Ta Ta Ta Ta Ta Ta Ta Ta Ta Ta Ta Ta Ta Ta Ta Ta Ta Ta Ta Ta Ta Ta Ta Ta Ta Ta Ta Ta Ta Ta Ta Ta Ta Ta Ta Ta Ta Ta Ta Ta Ta Ta Ta Ta N N N N N N N N N N N N N N N N N N N N N N N N N N N N N N N N N N N N N N N N N N N N N N N N N N N N N N N N N N N N N N N N N N N N N N N N O", "lowest_form_A": [[2.94, 3.13, 0.38], [1.47, 5.54, 1.38], [2.94, 0.81, 24.15], [2.94, 6.53, 25.02], [5.87, 3.13, 0.38], [4.4, 5.54, 1.38], [5.87, 0.81, 24.15], [5.87, 6.53, 25.02], [8.81, 3.13, 0.38], [7.34, 5.54, 1.38], [8.81, 0.81, 24.15], [8.81, 6.53, 25.02], [1.47, 7.65, 0.39], [1.47, 2.01, 1.63], [2.94, 4.47, 24.13], [1.47, 2.12, 24.96], [4.4, 7.65, 0.39], [4.4, 2.01, 1.63], [5.87, 4.47, 24.13], [4.4, 2.12, 24.96], [7.34, 7.65, 0.39], [7.34, 2.01, 1.63], [8.81, 4.47, 24.13], [7.34, 2.12, 24.96], [2.94, 8.02, 2.05], [2.94, 2.21, 3.13], [1.47, 4.58, 4.0], [2.94, 6.98, 4.85], [2.94, 1.16, 5.78], [1.47, 3.56, 6.65], [2.94, 5.93, 7.56], [2.94, 0.13, 8.48], [1.47, 2.48, 9.24], [2.95, 4.86, 10.22], [1.47, 7.28, 11.21], [1.47, 1.61, 11.98], [1.47, 5.17, 13.46], [2.95, 2.68, 14.33], [1.47, 0.18, 15.0], [1.47, 6.0, 16.12], [2.94, 3.59, 16.99], [1.47, 1.18, 17.8], [1.47, 6.99, 18.76], [2.94, 4.59, 19.64], [1.47, 2.2, 20.52], [1.47, 7.98, 21.44], [2.94, 5.58, 22.32], [1.47, 3.24, 23.2], [5.87, 8.02, 2.06], [5.87, 2.21, 3.13], [4.4, 4.58, 4.01], [5.87, 6.98, 4.85], [5.87, 1.17, 5.79], [4.41, 3.55, 6.68], [5.87, 5.92, 7.57], [5.87, 0.14, 8.49], [4.4, 2.52, 9.36], [5.87, 4.85, 10.28], [4.39, 7.28, 11.2], [4.41, 1.58, 12.09], [4.41, 5.09, 13.36], [5.87, 2.67, 14.28], [4.4, 0.17, 15.0], [4.41, 5.98, 16.09], [5.87, 3.58, 16.96], [4.4, 1.19, 17.8], [4.41, 6.98, 18.75], [5.87, 4.59, 19.64], [4.4, 2.2, 20.52], [4.4, 7.98, 21.44], [5.87, 5.58, 22.32], [4.4, 3.24, 23.2], [8.81, 8.02, 2.05], [8.81, 2.21, 3.13], [7.34, 4.58, 4.01], [8.81, 6.98, 4.85], [8.81, 1.16, 5.78], [7.34, 3.55, 6.68], [8.81, 5.93, 7.56], [8.81, 0.13, 8.48], [7.34, 2.52, 9.36], [8.8, 4.86, 10.22], [7.35, 7.28, 11.2], [7.34, 1.58, 12.09], [7.33, 5.09, 13.36], [8.8, 2.68, 14.33], [7.34, 0.17, 15.0], [7.34, 5.98, 16.09], [8.81, 3.59, 16.99], [7.34, 1.19, 17.8], [7.34, 6.98, 18.75], [8.81, 4.59, 19.64], [7.34, 2.2, 20.52], [7.34, 7.98, 21.44], [8.81, 5.58, 22.32], [7.34, 3.24, 23.2], [2.94, 4.26, 2.39], [1.47, 6.72, 3.2], [1.47, 0.89, 4.13], [2.94, 3.27, 5.05], [1.47, 5.67, 5.91], [2.93, 8.02, 6.82], [2.95, 2.23, 7.69], [1.47, 4.63, 8.56], [2.94, 6.99, 9.53], [2.92, 1.23, 10.41], [1.47, 3.22, 13.11], [2.92, 5.94, 12.05], [2.92, 0.59, 13.31], [2.96, 6.23, 14.59], [1.47, 3.95, 15.45], [2.94, 1.48, 16.15], [2.94, 7.29, 17.1], [1.47, 4.89, 18.03], [2.94, 2.48, 18.88], [1.47, 0.12, 19.78], [1.47, 5.89, 20.67], [2.94, 3.49, 21.55], [1.47, 1.1, 22.47], [1.47, 6.86, 23.38], [5.87, 4.26, 2.39], [4.4, 6.72, 3.2], [4.41, 0.89, 4.14], [5.87, 3.27, 5.06], [4.4, 5.67, 5.92], [5.87, 8.01, 6.82], [5.87, 2.24, 7.72], [4.41, 4.62, 8.6], [5.87, 6.99, 9.53], [5.87, 1.23, 10.44], [4.37, 3.6, 11.18], [5.87, 5.98, 12.05], [5.87, 0.5, 13.31], [5.87, 6.19, 14.56], [4.41, 3.92, 15.35], [5.87, 1.46, 16.13], [5.87, 7.28, 17.09], [4.41, 4.89, 18.01], [5.87, 2.48, 18.87], [4.4, 0.12, 19.78], [4.41, 5.89, 20.67], [5.87, 3.49, 21.54], [4.4, 1.1, 22.47], [4.41, 6.86, 23.38], [8.81, 4.26, 2.39], [7.34, 6.72, 3.2], [7.34, 0.89, 4.14], [8.8, 3.27, 5.05], [7.34, 5.67, 5.92], [8.81, 8.02, 6.82], [8.8, 2.23, 7.69], [7.34, 4.62, 8.6], [8.81, 6.99, 9.53], [8.82, 1.23, 10.41], [7.38, 3.6, 11.18], [8.82, 5.94, 12.05], [8.82, 0.59, 13.32], [8.78, 6.23, 14.59], [7.34, 3.92, 15.35], [8.81, 1.48, 16.15], [8.8, 7.29, 17.1], [7.34, 4.89, 18.01], [8.81, 2.48, 18.88], [7.34, 0.12, 19.78], [7.34, 5.89, 20.67], [8.81, 3.49, 21.55], [7.34, 1.1, 22.47], [7.34, 6.86, 23.38], [1.47, 3.56, 10.92]], "top_of_the_easiest_route_A": [[2.94, 3.13, 0.38], [1.47, 5.54, 1.38], [2.94, 0.81, 24.15], [2.94, 6.53, 25.02], [5.87, 3.13, 0.38], [4.4, 5.54, 1.38], [5.87, 0.81, 24.15], [5.87, 6.53, 25.02], [8.81, 3.13, 0.38], [7.34, 5.54, 1.38], [8.81, 0.81, 24.15], [8.81, 6.53, 25.02], [1.47, 7.65, 0.39], [1.47, 2.01, 1.63], [2.94, 4.47, 24.13], [1.47, 2.12, 24.96], [4.4, 7.65, 0.39], [4.4, 2.01, 1.63], [5.87, 4.47, 24.13], [4.4, 2.12, 24.96], [7.34, 7.65, 0.39], [7.34, 2.01, 1.63], [8.81, 4.47, 24.13], [7.34, 2.12, 24.96], [2.94, 8.03, 2.06], [2.94, 2.23, 3.14], [1.47, 4.61, 4.01], [2.94, 7.02, 4.85], [2.94, 1.21, 5.79], [1.48, 3.61, 6.67], [2.95, 6.0, 7.57], [2.95, 0.2, 8.49], [1.48, 2.58, 9.3], [2.95, 4.94, 10.24], [1.47, 7.38, 11.2], [1.5, 1.72, 12.02], [1.54, 5.32, 13.32], [2.85, 2.64, 14.3], [1.47, 0.11, 14.98], [1.46, 5.9, 16.1], [2.93, 3.53, 16.98], [1.46, 1.12, 17.81], [1.46, 6.93, 18.74], [2.93, 4.55, 19.64], [1.46, 2.16, 20.52], [1.46, 7.95, 21.44], [2.93, 5.57, 22.31], [1.47, 3.23, 23.2], [5.87, 8.03, 2.06], [5.88, 2.23, 3.14], [4.41, 4.61, 4.01], [5.88, 7.02, 4.86], [5.88, 1.22, 5.8], [4.41, 3.6, 6.69], [5.88, 5.99, 7.58], [5.88, 0.22, 8.49], [4.42, 2.6, 9.38], [5.89, 4.94, 10.27], [4.42, 7.38, 11.24], [4.38, 1.67, 12.11], [4.41, 4.91, 13.25], [5.88, 2.59, 14.3], [4.38, 0.12, 14.98], [4.41, 5.92, 16.06], [5.86, 3.52, 16.95], [4.39, 1.12, 17.8], [4.4, 6.93, 18.74], [5.87, 4.55, 19.63], [4.4, 2.16, 20.52], [4.4, 7.95, 21.44], [5.87, 5.57, 22.31], [4.4, 3.23, 23.2], [8.81, 8.03, 2.06], [8.81, 2.23, 3.14], [7.34, 4.61, 4.01], [8.81, 7.02, 4.85], [8.81, 1.21, 5.79], [7.35, 3.6, 6.69], [8.82, 5.99, 7.57], [8.81, 0.2, 8.49], [7.35, 2.6, 9.38], [8.84, 4.93, 10.24], [7.35, 7.37, 11.22], [7.31, 1.63, 12.06], [7.29, 5.04, 13.21], [8.7, 2.48, 14.47], [7.29, 0.1, 15.03], [7.33, 5.91, 16.06], [8.8, 3.52, 17.01], [7.32, 1.12, 17.82], [7.34, 6.93, 18.74], [8.8, 4.55, 19.64], [7.34, 2.16, 20.53], [7.34, 7.95, 21.44], [8.81, 5.57, 22.32], [7.34, 3.23, 23.2], [2.94, 4.28, 2.4], [1.47, 6.74, 3.2], [1.47, 0.92, 4.14], [2.94, 3.31, 5.06], [1.48, 5.72, 5.92], [2.94, 8.08, 6.83], [2.96, 2.3, 7.71], [1.48, 4.7, 8.57], [2.95, 7.08, 9.54], [2.93, 1.31, 10.45], [1.54, 3.65, 11.0], [2.96, 6.07, 12.04], [2.91, 0.53, 13.29], [2.94, 6.15, 14.57], [1.47, 3.82, 15.48], [2.94, 1.41, 16.14], [2.92, 7.22, 17.08], [1.46, 4.83, 18.02], [2.93, 2.43, 18.88], [1.46, 0.07, 19.77], [1.46, 5.86, 20.67], [2.93, 3.46, 21.54], [1.47, 1.08, 22.47], [1.47, 6.85, 23.38], [5.88, 4.28, 2.4], [4.41, 6.74, 3.2], [4.41, 0.92, 4.14], [5.88, 3.31, 5.06], [4.41, 5.72, 5.93], [5.88, 8.07, 6.83], [5.88, 2.3, 7.73], [4.42, 4.69, 8.61], [5.88, 7.08, 9.54], [5.87, 1.33, 10.46], [4.41, 3.73, 11.22], [5.9, 6.04, 12.06], [5.85, 0.51, 13.3], [5.89, 6.11, 14.52], [4.39, 3.86, 15.3], [5.84, 1.39, 16.16], [5.87, 7.21, 17.06], [4.4, 4.84, 18.0], [5.86, 2.43, 18.87], [4.4, 0.07, 19.77], [4.4, 5.86, 20.66], [5.87, 3.46, 21.54], [4.4, 1.08, 22.47], [4.4, 6.85, 23.38], [8.81, 4.28, 2.4], [7.34, 6.74, 3.2], [7.34, 0.92, 4.14], [8.81, 3.31, 5.06], [7.35, 5.72, 5.93], [8.82, 8.08, 6.83], [8.81, 2.3, 7.71], [7.35, 4.69, 8.61], [8.82, 7.08, 9.53], [8.81, 1.33, 10.43], [7.37, 3.71, 11.25], [8.82, 6.06, 12.02], [8.79, 0.61, 13.28], [8.8, 6.14, 14.54], [7.34, 3.83, 15.37], [8.8, 1.37, 16.21], [8.8, 7.21, 17.08], [7.33, 4.84, 18.0], [8.8, 2.42, 18.89], [7.33, 0.07, 19.78], [7.34, 5.86, 20.66], [8.81, 3.46, 21.55], [7.34, 1.08, 22.47], [7.34, 6.85, 23.38], [0.7, 3.54, 13.11]]}, "run_times": ["search for forms and paths on the learned potential PET-MAD (169 atoms): 9,030 s on 16 vCPUs (AMD EPYC).", "r²SCAN relaxations of forms, paths and saddles in the DFT code, 15 runs (169 atoms): 28 to 183 s each on one H100.", "force constants on the learned potential PET-MAD, from which DFT's optimiser starts, 12 runs (169 atoms): 45 to 174 s each on 8 vCPUs (AMD EPYC, Intel Xeon).", "search for forms and paths on the learned potential PET-MAD, 14 runs (129 to 169 atoms): 4 to 3,038 s each on 8 vCPUs (AMD EPYC, Intel Xeon).", "r²SCAN single point, with a search for lower electronic states, in the DFT code, 10 runs (129 to 169 atoms): 39 to 117 s each on one H100.", "PBEsol stresses of the perfect crystal, for its lattice, in the DFT code (2 atoms): 7 s on 16 vCPUs (AMD EPYC).", "PBEsol single point, with a search for lower electronic states, in the DFT code, 6 runs (129 to 169 atoms): 30 to 40 s each on one H100.", "RPBE stresses of the perfect crystal, for its lattice, in the DFT code (2 atoms): 10 s on 16 vCPUs (AMD EPYC).", "RPBE single point, with a search for lower electronic states, in the DFT code, 6 runs (129 to 169 atoms): 24 to 41 s each on one H100.", "r²SCAN relaxations of forms, paths and saddles in the DFT code, 2 runs (129 atoms): 661 to 1,578 s each on 8 vCPUs (AMD EPYC, Intel Xeon).", "r²SCAN single point, with a search for lower electronic states, in the DFT code (128 atoms): 2,145 s on 16 vCPUs (Intel Xeon).", "PBEsol single point, with a search for lower electronic states, in the DFT code (128 atoms): 1,589 s on 16 vCPUs (Intel Xeon).", "RPBE single point, with a search for lower electronic states, in the DFT code (128 atoms): 1,427 s on 16 vCPUs (Intel Xeon)."]}